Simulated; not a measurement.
{"material": "P-4m2 AlInP₂(100) [zincblende (110)] on P6₃/mmc BN(0001)", "family": "junctions of semiconductors and insulators", "design": {"substrate": "BN", "film": "AlInP2", "fit": 1}, "method": "One abrupt interface between two stoichiometric slabs in vacuum, at 0 K, with the film strained to the substrate. Indices are on the axes of each space group's standard setting. Each crystal was relaxed beforehand in r²SCAN+rVV10 in VASP. The learned potential PET-MAD ranked its faces and endings, and with D3 chose the arrangement, and but for magnetic metals and some other magnets set the film's thinning and inner displacements and each slab's far face, which DFT holds as they are. r²SCAN+rVV10 in our DFT code (PAW, 480 eV, dipole correction) relaxed up to 6 Å on each side of the interface, and the same atoms of each slab alone, for up to three pairs of endings. The values are those of the pair with the highest work of separation less the cost of its two cuts, which is the potential's less what the bare slabs gain in DFT. Band edges are those of the unstrained bulk crystals in HSE06, plus any spin–orbit shift from r²SCAN in VASP, lined up by the atoms' potentials in each slab's middle, and followed to the interface along any field there.", "check_against_measurements": {"summary": "The valence offsets were compared with published measurements on 103 pairs, whatever face was measured, and the conduction offsets on 40, many of them derived from measured gaps. They were 0.91 and 0.93 eV off (root mean square). Half of the valence offsets were within 0.38 eV, but 19 missed by over 1 eV, and the worst by 3.9 eV. Sorted afterwards, those with a face that is said to be made neutral by a partly filled plane, or with a warning of a field, did no better than predicting no change, and those with a gap of over 6 eV were about 1.2 eV off. The work and the dipole are unchecked. About a fifth of the library was added after this comparison: most of its magnets, ordered alloys and semimetals, every crystal of over 24 atoms, and those with Pr, Nd or a noble gas.", "properties": {"valence offset": {"bar": "missed, with a mean error in a change of 0.92 eV, against a bar of 0.35 and 1.76 for predicting no change", "least_change_taken_as_resolved": "0.95 eV"}, "conduction offset": {"bar": "missed, with a mean error in a change of 0.70 eV, against a bar of 0.35 and 1.42 for predicting no change", "least_change_taken_as_resolved": "0.95 eV"}}}, "warnings": ["Under this face, AlInP₂'s ordered cell has planes with unlike shares of In and Al, where a random alloy's are alike. So its bare levels and the values belong to this ordering and ending, and needn't be the alloy's.", "AlInP₂ is a small ordered cell, which stands for a crystal whose mixed atoms are usually disordered. Its gap and band edges may differ from a random one's by a few tenths of an eV.", "Nothing tests how far the two crystals would react in time, or whether this interface could be grown. Other faces, endings or oxygen contents can give very different values."], "substrate": {"formula": "BN", "space_group": "P6_3/mmc", "lattice_lengths_A": [2.502, 2.502, 6.471], "face": "(0001)", "cells_in_the_ending": 1, "outer_planes_before_relaxing": "BN, BN at 3.2 Å", "on_the_relaxed_bare_face": "each element's outermost atom lies at a depth of 0.0 Å for B and 0.0 Å for N", "hse06_gap_eV": 5.52, "r2scan_rvv10_gap_without_spin_orbit_coupling_eV": 4.72, "spin_orbit_coupling_included": false, "bare_ionisation_energy_eV": 6.58, "bare_electron_affinity_eV": 1.07}, "film": {"formula": "AlInP2", "space_group": "P-4m2", "lattice_lengths_A": [4.0, 4.0, 5.688], "face": "(100)", "cells_in_the_ending": 1, "outer_planes_before_relaxing": "InP, AlP at 2.0 Å", "on_the_relaxed_bare_face": "each element's outermost atom lies at a depth of 0.0 Å for P, 0.6 Å for In and 2.1 Å for Al", "note": "The lattice lengths are the unstrained crystal's, and the bare levels the strained film's.", "hse06_gap_eV": 2.19, "r2scan_rvv10_gap_without_spin_orbit_coupling_eV": 1.84, "spin_orbit_coupling_included": true, "bare_ionisation_energy_eV": 5.68, "bare_electron_affinity_eV": 3.49}, "fit": "4 cells of AlInP₂(100) on 16 of BN(0001), with [01-1] along [5-4-10], in 86.8 Å² and 272 atoms; the film is strained by +0.3% and −5.0% in the plane and +1.7% along its normal", "values": {"valence_offset_eV": 1.22, "conduction_offset_eV": -2.11, "work_of_separation_J_per_m2": 0.28, "shortest_distance_across_A": 3.35, "interface_dipole_eV": 0.31, "alignment": "straddling (type I), with the lower conduction edge in AlInP₂ and the higher valence edge in AlInP₂"}, "standard_errors": {}, "definitions": {"valence_offset_eV": "The film's valence edge less the substrate's.", "conduction_offset_eV": "The film's conduction edge less the substrate's.", "work_of_separation_J_per_m2": "The energy to part the interface into two relaxed slabs, with the film still strained.", "shortest_distance_across_A": "The shortest distance between an atom of the substrate and one of the film.", "interface_dipole_eV": "How far joining raises the film's levels against the substrate's, from where a common vacuum level puts them."}, "search": ["the learned potential PET-MAD, with D3's dispersion, relaxed 32 placings of 2 pairs of endings, and has a work of separation of 0.24 J/m² for this one", "BN ends, before relaxing and in one cell of its face, in BN, BN at 3.2 Å", "AlInP₂ ends, before relaxing and in one cell of its face, in InP, AlP at 2.0 Å", "AlInP₂'s indices are on its ordered cell's axes, and its (100) is the (110) face of its parent zincblende"], "other_endings": ["in the same DFT with AlInP₂ ending in AlP, InP at 2.0 Å, which ranks 0.04 J/m² behind: valence offset +0.96 eV, conduction offset −2.37 eV, dipole +0.22 eV and work of separation 0.24 J/m², with a bare ionisation energy of 5.85 eV for AlInP₂ and P–B nearest across (its joined cell's furthest atom, of Al, moved 0.55 Å)"], "bonding": "shortest distance across 3.35 Å (P–B, the film's atom first); contacts within 1.17 times their covalent radii and 0.7 Å of both atoms' shortest: none", "structure": {"cell_A": [[-1.251, 6.501, 0.0], [-12.511, -4.334, 0.0], [0.0, 0.0, 51.84]], "symbols": "B N B N B N B N B N B N B N B N B N B N B N B N B N B N B N B N B N B N B N B N B N B N B N B N B N B N B N B N B N B N B N B N B N B N B N B N B N B N B N B N B N B N B N B N B N B N B N B N B N B N B N B N B N B N B N B N B N B N B N B N B N B N B N B N B N B N B N B N B N B N B N B N B N B N B N B N B N B N B N B N B N B N B N B N B N B N B N B N B N B N B N B N B N B N B N B N Al P In P Al P In P Al P In P Al P In P Al P In P Al P In P Al P In P Al P In P Al P In P Al P In P Al P In P Al P In P Al P In P Al P In P Al P In P Al P In P Al P In P Al P In P Al P In P Al P In P", "substrate_atoms": 192, "positions_from_the_learned_potential_A": [[-11.24, -0.72, 6.6], [-9.99, -1.44, 6.6], [-10.02, -1.45, 9.92], [-11.27, -0.73, 9.92], [-11.26, -0.72, 13.29], [-10.01, -1.44, 13.29], [-10.01, -1.44, 16.53], [-11.26, -0.72, 16.53], [-11.26, -0.73, 19.89], [-10.01, -1.45, 19.89], [-10.03, -1.46, 23.21], [-11.28, -0.73, 23.26], [-12.49, 1.44, 6.6], [-11.24, 0.72, 6.6], [-11.27, 0.71, 9.92], [-12.52, 1.44, 9.92], [-12.51, 1.44, 13.29], [-11.26, 0.72, 13.29], [-11.26, 0.72, 16.53], [-12.51, 1.44, 16.53], [-12.51, 1.44, 19.89], [-11.26, 0.72, 19.89], [-11.28, 0.71, 23.24], [-12.53, 1.43, 23.22], [-8.74, -0.72, 6.6], [-7.49, -1.44, 6.6], [-7.52, -1.45, 9.92], [-8.77, -0.73, 9.92], [-8.76, -0.72, 13.29], [-7.51, -1.44, 13.29], [-7.51, -1.44, 16.53], [-8.76, -0.72, 16.53], [-8.75, -0.73, 19.89], [-7.5, -1.45, 19.89], [-7.53, -1.46, 23.2], [-8.78, -0.73, 23.21], [-9.99, 1.44, 6.6], [-8.74, 0.72, 6.6], [-8.77, 0.71, 9.92], [-10.02, 1.44, 9.92], [-10.01, 1.44, 13.29], [-8.76, 0.72, 13.29], [-8.76, 0.72, 16.53], [-10.01, 1.44, 16.53], [-10.01, 1.44, 19.89], [-8.76, 0.72, 19.89], [-8.78, 0.71, 23.23], [-10.03, 1.43, 23.22], [-9.99, -2.89, 6.6], [-9.99, 2.89, 6.6], [-10.02, 2.88, 9.92], [-10.02, -2.9, 9.92], [-10.01, -2.89, 13.29], [-10.01, 2.89, 13.29], [-10.01, 2.89, 16.53], [-10.01, -2.89, 16.53], [-10.01, -2.9, 19.89], [-10.0, 2.88, 19.89], [-10.03, 2.88, 23.21], [-10.03, -2.9, 23.19], [-6.24, -0.72, 6.6], [-4.99, -1.44, 6.6], [-5.01, -1.45, 9.92], [-6.27, -0.73, 9.92], [-6.26, -0.72, 13.29], [-5.0, -1.44, 13.29], [-5.0, -1.44, 16.53], [-6.26, -0.72, 16.53], [-6.26, -0.73, 19.89], [-5.0, -1.45, 19.89], [-5.02, -1.46, 23.22], [-6.27, -0.74, 23.18], [-7.49, 1.44, 6.6], [-6.24, 0.72, 6.6], [-6.27, 0.71, 9.92], [-7.52, 1.44, 9.92], [-7.51, 1.44, 13.29], [-6.26, 0.72, 13.29], [-6.26, 0.72, 16.53], [-7.51, 1.44, 16.53], [-7.51, 1.44, 19.89], [-6.26, 0.72, 19.89], [-6.27, 0.7, 23.2], [-7.53, 1.43, 23.25], [-8.74, 3.61, 6.6], [-7.49, 2.89, 6.6], [-7.52, 2.88, 9.92], [-8.77, 3.6, 9.92], [-8.76, 3.61, 13.29], [-7.51, 2.89, 13.29], [-7.51, 2.89, 16.53], [-8.76, 3.61, 16.53], [-8.76, 3.61, 19.89], [-7.51, 2.88, 19.89], [-7.53, 2.88, 23.23], [-8.78, 3.6, 23.21], [-4.99, 1.44, 6.6], [-3.74, 0.72, 6.6], [-3.76, 0.71, 9.92], [-5.01, 1.44, 9.92], [-5.0, 1.44, 13.29], [-3.75, 0.72, 13.29], [-3.75, 0.72, 16.53], [-5.0, 1.44, 16.53], [-5.0, 1.44, 19.89], [-3.75, 0.72, 19.89], [-3.77, 0.71, 23.22], [-5.03, 1.43, 23.18], [-6.24, 3.61, 6.6], [-4.99, 2.89, 6.6], [-5.01, 2.88, 9.92], [-6.27, 3.6, 9.92], [-6.26, 3.61, 13.29], [-5.0, 2.89, 13.29], [-5.0, 2.89, 16.53], [-6.26, 3.61, 16.53], [-6.26, 3.61, 19.89], [-5.01, 2.88, 19.89], [-5.03, 2.87, 23.22], [-6.28, 3.6, 23.23], [-2.49, 1.44, 6.6], [-1.23, 0.72, 6.6], [-1.26, 0.71, 9.92], [-2.51, 1.44, 9.92], [-2.5, 1.44, 13.29], [-1.25, 0.72, 13.29], [-1.25, 0.72, 16.53], [-2.5, 1.44, 16.53], [-2.5, 1.44, 19.89], [-1.25, 0.72, 19.89], [-1.27, 0.71, 23.23], [-2.52, 1.43, 23.22], [-3.74, 3.61, 6.6], [-2.49, 2.89, 6.6], [-2.51, 2.88, 9.92], [-3.76, 3.6, 9.92], [-3.75, 3.61, 13.29], [-2.5, 2.89, 13.29], [-2.5, 2.89, 16.53], [-3.75, 3.61, 16.53], [-3.75, 3.61, 19.89], [-2.5, 2.89, 19.89], [-2.52, 2.87, 23.22], [-3.77, 3.6, 23.23], [-3.74, -0.72, 6.6], [-3.74, 5.06, 6.6], [-3.76, 5.05, 9.92], [-3.76, -0.73, 9.92], [-3.75, -0.72, 13.29], [-3.75, 5.06, 13.29], [-3.75, 5.06, 16.53], [-3.75, -0.72, 16.53], [-3.75, -0.72, 19.89], [-3.75, 5.05, 19.89], [-3.77, 5.04, 23.23], [-3.77, -0.74, 23.25], [-12.49, -2.89, 6.6], [-11.24, -3.61, 6.6], [-11.27, -3.62, 9.92], [-12.52, -2.9, 9.92], [-12.51, -2.89, 13.29], [-11.26, -3.61, 13.29], [-11.26, -3.61, 16.53], [-12.51, -2.89, 16.53], [-12.51, -2.9, 19.89], [-11.26, -3.62, 19.89], [-11.28, -3.63, 23.22], [-12.53, -2.9, 23.25], [-1.23, 3.61, 6.6], [-12.49, -1.44, 6.6], [-12.52, -1.45, 9.92], [-1.26, 3.6, 9.92], [-1.25, 3.61, 13.29], [-12.51, -1.44, 13.29], [-12.51, -1.44, 16.53], [-1.25, 3.61, 16.53], [-1.25, 3.61, 19.89], [-12.51, -1.45, 19.88], [-12.53, -1.46, 23.24], [-1.27, 3.6, 23.19], [-2.49, 5.78, 6.6], [-1.23, 5.06, 6.6], [-1.26, 5.05, 9.92], [-2.51, 5.77, 9.92], [-2.5, 5.78, 13.29], [-1.25, 5.06, 13.29], [-1.25, 5.06, 16.53], [-2.5, 5.78, 16.53], [-2.5, 5.78, 19.89], [-1.25, 5.05, 19.89], [-1.27, 5.04, 23.21], [-2.52, 5.77, 23.22], [-3.48, 0.72, 44.54], [-1.34, 1.33, 45.24], [-0.31, 0.48, 43.05], [-4.68, 1.81, 42.87], [-3.74, 0.96, 40.86], [-1.41, 1.39, 40.93], [-0.29, 0.47, 38.86], [-4.67, 1.79, 38.86], [-3.77, 0.97, 36.83], [-1.44, 1.4, 36.83], [-0.29, 0.47, 34.79], [-4.67, 1.79, 34.79], [-3.77, 0.97, 32.76], [-1.44, 1.4, 32.76], [-0.28, 0.46, 30.75], [-4.65, 1.78, 30.71], [-3.76, 0.97, 28.65], [-1.43, 1.39, 28.68], [-12.5, -4.12, 27.04], [-4.52, 1.66, 26.52], [-6.29, -1.99, 44.54], [-4.16, -1.38, 45.24], [-4.38, 4.27, 43.05], [-7.5, -0.9, 42.87], [-6.56, -1.74, 40.86], [-4.22, -1.32, 40.93], [-4.36, 4.26, 38.86], [-7.48, -0.91, 38.86], [-6.58, -1.74, 36.83], [-4.25, -1.31, 36.83], [-4.36, 4.26, 34.79], [-7.48, -0.91, 34.79], [-6.58, -1.74, 32.76], [-4.25, -1.31, 32.76], [-4.34, 4.25, 30.75], [-7.46, -0.92, 30.72], [-6.58, -1.74, 28.65], [-4.25, -1.31, 28.69], [-4.08, 4.01, 27.04], [-7.33, -1.05, 26.52], [-10.36, 1.8, 44.54], [-8.22, 2.42, 45.24], [-7.19, 1.56, 43.05], [-11.57, 2.89, 42.87], [-10.62, 2.05, 40.86], [-8.29, 2.47, 40.93], [-7.17, 1.55, 38.86], [-11.55, 2.88, 38.86], [-10.65, 2.05, 36.83], [-8.32, 2.49, 36.83], [-7.17, 1.55, 34.79], [-11.55, 2.88, 34.79], [-10.65, 2.05, 32.76], [-8.32, 2.49, 32.76], [-7.15, 1.55, 30.76], [-11.53, 2.87, 30.71], [-10.64, 2.05, 28.65], [-8.31, 2.48, 28.7], [-6.88, 1.3, 27.06], [-11.39, 2.74, 26.52], [-0.66, 3.43, 44.54], [-11.04, -0.29, 45.24], [-10.01, -1.15, 43.05], [-1.87, 4.52, 42.87], [-0.93, 3.67, 40.86], [-11.11, -0.23, 40.93], [-9.99, -1.16, 38.86], [-1.85, 4.5, 38.86], [-0.95, 3.68, 36.83], [-11.14, -0.22, 36.83], [-9.99, -1.16, 34.79], [-1.85, 4.5, 34.79], [-0.95, 3.68, 32.76], [-11.14, -0.22, 32.76], [-9.97, -1.16, 30.75], [-1.83, 4.49, 30.71], [-0.96, 3.67, 28.65], [-11.13, -0.23, 28.69], [-9.7, -1.42, 27.04], [-1.71, 4.37, 26.53]], "relaxed_positions_A": [[-11.24, -0.72, 6.6], [-9.99, -1.44, 6.6], [-10.02, -1.45, 9.92], [-11.27, -0.73, 9.92], [-11.26, -0.72, 13.29], [-10.01, -1.44, 13.29], [-10.01, -1.44, 16.53], [-11.26, -0.72, 16.53], [-11.26, -0.73, 19.86], [-10.01, -1.45, 19.86], [-10.02, -1.46, 23.16], [-11.28, -0.73, 23.2], [-12.49, 1.44, 6.6], [-11.24, 0.72, 6.6], [-11.27, 0.71, 9.92], [-12.52, 1.44, 9.92], [-12.51, 1.44, 13.29], [-11.26, 0.72, 13.29], [-11.26, 0.72, 16.53], [-12.51, 1.44, 16.53], [-12.51, 1.44, 19.86], [-11.26, 0.71, 19.86], [-11.28, 0.72, 23.19], [-12.53, 1.44, 23.17], [-8.74, -0.72, 6.6], [-7.49, -1.44, 6.6], [-7.52, -1.45, 9.92], [-8.77, -0.73, 9.92], [-8.76, -0.72, 13.29], [-7.51, -1.44, 13.29], [-7.51, -1.44, 16.53], [-8.76, -0.72, 16.53], [-8.76, -0.73, 19.86], [-7.51, -1.45, 19.86], [-7.52, -1.45, 23.18], [-8.77, -0.73, 23.17], [-9.99, 1.44, 6.6], [-8.74, 0.72, 6.6], [-8.77, 0.71, 9.92], [-10.02, 1.44, 9.92], [-10.01, 1.44, 13.29], [-8.76, 0.72, 13.29], [-8.76, 0.72, 16.53], [-10.01, 1.44, 16.53], [-10.01, 1.44, 19.86], [-8.76, 0.72, 19.86], [-8.78, 0.71, 23.19], [-10.02, 1.44, 23.18], [-9.99, -2.89, 6.6], [-9.99, 2.89, 6.6], [-10.02, 2.88, 9.92], [-10.02, -2.9, 9.92], [-10.01, -2.89, 13.29], [-10.01, 2.89, 13.29], [-10.01, 2.89, 16.53], [-10.01, -2.89, 16.53], [-10.01, -2.9, 19.86], [-10.01, 2.88, 19.86], [-10.03, 2.88, 23.17], [-10.02, -2.9, 23.14], [-6.24, -0.72, 6.6], [-4.99, -1.44, 6.6], [-5.01, -1.45, 9.92], [-6.27, -0.73, 9.92], [-6.26, -0.72, 13.29], [-5.0, -1.44, 13.29], [-5.0, -1.44, 16.53], [-6.26, -0.72, 16.53], [-6.25, -0.73, 19.86], [-5.0, -1.45, 19.86], [-5.02, -1.45, 23.18], [-6.27, -0.73, 23.15], [-7.49, 1.44, 6.6], [-6.24, 0.72, 6.6], [-6.27, 0.71, 9.92], [-7.52, 1.44, 9.92], [-7.51, 1.44, 13.29], [-6.26, 0.72, 13.29], [-6.26, 0.72, 16.53], [-7.51, 1.44, 16.53], [-7.51, 1.44, 19.86], [-6.26, 0.71, 19.86], [-6.27, 0.71, 23.16], [-7.52, 1.44, 23.21], [-8.74, 3.61, 6.6], [-7.49, 2.89, 6.6], [-7.52, 2.88, 9.92], [-8.77, 3.6, 9.92], [-8.76, 3.61, 13.29], [-7.51, 2.89, 13.29], [-7.51, 2.89, 16.53], [-8.76, 3.61, 16.53], [-8.76, 3.61, 19.86], [-7.51, 2.88, 19.86], [-7.52, 2.88, 23.2], [-8.77, 3.6, 23.18], [-4.99, 1.44, 6.6], [-3.74, 0.72, 6.6], [-3.76, 0.71, 9.92], [-5.01, 1.44, 9.92], [-5.0, 1.44, 13.29], [-3.75, 0.72, 13.29], [-3.75, 0.72, 16.53], [-5.0, 1.44, 16.53], [-5.0, 1.44, 19.86], [-3.75, 0.72, 19.86], [-3.77, 0.72, 23.17], [-5.02, 1.44, 23.13], [-6.24, 3.61, 6.6], [-4.99, 2.89, 6.6], [-5.01, 2.88, 9.92], [-6.27, 3.6, 9.92], [-6.26, 3.61, 13.29], [-5.0, 2.89, 13.29], [-5.0, 2.89, 16.53], [-6.26, 3.61, 16.53], [-6.25, 3.6, 19.86], [-5.0, 2.88, 19.86], [-5.02, 2.88, 23.17], [-6.27, 3.6, 23.2], [-2.49, 1.44, 6.6], [-1.23, 0.72, 6.6], [-1.26, 0.71, 9.92], [-2.51, 1.44, 9.92], [-2.5, 1.44, 13.29], [-1.25, 0.72, 13.29], [-1.25, 0.72, 16.53], [-2.5, 1.44, 16.53], [-2.5, 1.44, 19.86], [-1.25, 0.71, 19.86], [-1.27, 0.71, 23.18], [-2.52, 1.44, 23.17], [-3.74, 3.61, 6.6], [-2.49, 2.89, 6.6], [-2.51, 2.88, 9.92], [-3.76, 3.6, 9.92], [-3.75, 3.61, 13.29], [-2.5, 2.89, 13.29], [-2.5, 2.89, 16.53], [-3.75, 3.61, 16.53], [-3.75, 3.6, 19.86], [-2.5, 2.88, 19.86], [-2.52, 2.88, 23.17], [-3.77, 3.6, 23.18], [-3.74, -0.72, 6.6], [-3.74, 5.06, 6.6], [-3.76, 5.05, 9.92], [-3.76, -0.73, 9.92], [-3.75, -0.72, 13.29], [-3.75, 5.06, 13.29], [-3.75, 5.06, 16.53], [-3.75, -0.72, 16.53], [-3.75, -0.73, 19.86], [-3.75, 5.05, 19.86], [-3.77, 5.05, 23.18], [-3.77, -0.73, 23.19], [-12.49, -2.89, 6.6], [-11.24, -3.61, 6.6], [-11.27, -3.62, 9.92], [-12.52, -2.9, 9.92], [-12.51, -2.89, 13.29], [-11.26, -3.61, 13.29], [-11.26, -3.61, 16.53], [-12.51, -2.89, 16.53], [-12.51, -2.9, 19.86], [-11.26, -3.62, 19.86], [-11.27, -3.62, 23.17], [-12.53, -2.9, 23.2], [-1.23, 3.61, 6.6], [-12.49, -1.44, 6.6], [-12.52, -1.45, 9.92], [-1.26, 3.6, 9.92], [-1.25, 3.61, 13.29], [-12.51, -1.44, 13.29], [-12.51, -1.44, 16.53], [-1.25, 3.61, 16.53], [-1.25, 3.6, 19.86], [-12.51, -1.45, 19.86], [-12.53, -1.45, 23.18], [-1.27, 3.6, 23.14], [-2.49, 5.78, 6.6], [-1.23, 5.06, 6.6], [-1.26, 5.05, 9.92], [-2.51, 5.77, 9.92], [-2.5, 5.78, 13.29], [-1.25, 5.06, 13.29], [-1.25, 5.06, 16.53], [-2.5, 5.78, 16.53], [-2.5, 5.77, 19.86], [-1.25, 5.05, 19.86], [-1.27, 5.05, 23.16], [-2.52, 5.77, 23.17], [-3.46, 0.72, 44.54], [-1.33, 1.33, 45.24], [-0.3, 0.48, 43.05], [-4.67, 1.81, 42.87], [-3.72, 0.96, 40.86], [-1.39, 1.39, 40.93], [-0.28, 0.47, 38.86], [-4.65, 1.79, 38.86], [-3.75, 0.97, 36.82], [-1.42, 1.4, 36.82], [-0.28, 0.47, 34.79], [-4.65, 1.79, 34.79], [-3.75, 0.97, 32.76], [-1.42, 1.4, 32.76], [-0.27, 0.46, 30.73], [-4.64, 1.78, 30.71], [-3.76, 0.98, 28.63], [-1.42, 1.4, 28.68], [-12.51, -4.11, 27.02], [-4.5, 1.64, 26.49], [-6.28, -1.99, 44.54], [-4.14, -1.38, 45.24], [-4.36, 4.27, 43.05], [-7.48, -0.9, 42.87], [-6.54, -1.74, 40.86], [-4.21, -1.32, 40.93], [-4.34, 4.26, 38.86], [-7.47, -0.91, 38.86], [-6.56, -1.74, 36.82], [-4.24, -1.31, 36.82], [-4.34, 4.26, 34.79], [-7.47, -0.91, 34.79], [-6.56, -1.74, 32.76], [-4.24, -1.31, 32.76], [-4.34, 4.25, 30.73], [-7.45, -0.93, 30.71], [-6.58, -1.73, 28.63], [-4.24, -1.31, 28.67], [-4.07, 4.0, 27.01], [-7.32, -1.06, 26.49], [-10.34, 1.8, 44.54], [-8.21, 2.42, 45.24], [-7.18, 1.56, 43.05], [-11.55, 2.89, 42.87], [-10.61, 2.05, 40.86], [-8.27, 2.48, 40.93], [-7.16, 1.55, 38.86], [-11.53, 2.88, 38.86], [-10.63, 2.05, 36.82], [-8.3, 2.49, 36.82], [-7.16, 1.55, 34.79], [-11.53, 2.88, 34.79], [-10.63, 2.05, 32.76], [-8.3, 2.49, 32.76], [-7.15, 1.54, 30.73], [-11.52, 2.86, 30.71], [-10.64, 2.06, 28.63], [-8.3, 2.48, 28.67], [-6.88, 1.3, 27.0], [-11.38, 2.73, 26.49], [-0.65, 3.43, 44.54], [-11.02, -0.29, 45.24], [-9.99, -1.15, 43.05], [-1.85, 4.52, 42.87], [-0.91, 3.67, 40.86], [-11.09, -0.23, 40.93], [-9.97, -1.16, 38.86], [-1.84, 4.5, 38.86], [-0.93, 3.68, 36.82], [-11.12, -0.22, 36.82], [-9.97, -1.16, 34.79], [-1.84, 4.5, 34.79], [-0.93, 3.68, 32.76], [-11.12, -0.22, 32.76], [-9.97, -1.17, 30.73], [-1.83, 4.49, 30.71], [-0.95, 3.69, 28.63], [-11.12, -0.22, 28.68], [-9.7, -1.41, 27.02], [-1.69, 4.36, 26.49]], "largest_force_eV_per_A": 0.07}, "run_times": ["structure search with the learned potential PET-MAD and D3 (272 atoms): 1,766 s on 16 vCPUs (AMD EPYC).", "r²SCAN+rVV10 potentials and edges of a bulk crystal in our DFT code, 2 runs (4 atoms): 3 to 5 s each on 16 vCPUs (AMD EPYC).", "HSE06 band edges of a bulk crystal in our DFT code, 2 runs (4 atoms): 4 to 7 s each on 16 vCPUs (AMD EPYC).", "r²SCAN+rVV10 relaxation of a slab in our DFT code, 5 runs (80 to 272 atoms): 36 to 913 s each on 16 vCPUs (AMD EPYC, Intel Xeon).", "r²SCAN+rVV10 single point of a slab in our DFT code, 5 runs (80 to 272 atoms): 34 to 167 s each on 16 vCPUs (AMD EPYC, Intel Xeon)."]}